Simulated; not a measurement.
{"property": "local vibrational modes of a defect", "host": "rock-salt MgO", "formula": "MgO", "defect": "Na on a site of Mg paired with an interstitial H", "symbol": "Na_Mg–H_i", "charge": "0", "space_group_of_the_host": "Fm-3m", "series": ["Local modes of an interstitial H paired with another defect, in rock-salt MgO", "Local modes of Na_Mg–H_i in rock-salt MgO, by charge", "Local modes of Na_Mg–H_i(0) across hosts"], "method": "Every value is calculated by DFT, and not measured, in the plane-wave PAW program VASP 6.6.1, and is in the meta-GGA r²SCAN unless it's under another method's name. The cell has 78 sites, on the lattice of r²SCAN in our DFT code, with one mean-value k-point, a cutoff of 500 eV and the PAW files H_GW, Mg, Na_pv and O_GW_new. Each run began with a rough one in PBEsol. The form and spin that it starts from were the lowest at this charge in HSE06, in a search of many sites, shapes and spins in our DFT code, on an earlier build, in which this charge is stable for some Fermi levels. That leaves out states whose carrier spreads into the host's bands. Such a search misses a lower form in about 4% of cases. r²SCAN relaxed that start, and moved each light atom (H#2 and Na#1) by ±0.02 Å along three axes. The other force constants began as the perfect supercell's in r²SCAN, with guessed springs for new bonds. Those that a local mode needs were then calculated, by further moves along it, until at least 95% of it lay along calculated moves. That analysis is by our own code. To compare methods, the screened hybrid HSE06 and the GGAs PBEsol and RPBE were each set to relax the defect in that cell, and to move it there along the highest of those modes, up to three (only the highest of a degenerate set), allowing for a small change in their shape. All keep that one lattice. Each method's own would change its values. A stretch's anharmonic levels solve Schrödinger's equation on r²SCAN's curve along that mode alone. That leaves out its coupling to bends, rotation and the neighbours' own motion, which matters most for H between two atoms or in a strong hydrogen bond. There is no dispersion term, spin–orbit coupling, temperature or zero-point expansion of the lattice.", "lab_check": "For modes of H, r²SCAN passed a check against 43 measured lines, mostly stretches, in Si, Ge, III–V and II–VI compounds and oxides. Taking the anharmonic fundamental where one is given, it was 3.3% off on average and 12% at worst, and its changes between defects in one host were 15% off, with the right sign in all 61 that were over 3%. Ten of those stretches have only a harmonic value, which was 5% too high on average. With the same anharmonic shifts, HSE06 was about 4% off (mostly too high), PBEsol 6% (mostly too low) and RPBE 3%. For modes of heavier atoms, r²SCAN passed a check against 45 measured lines in semiconductors, with none in an oxide. It found no mode for one. Its harmonic values of the rest were 2.0% off on average and 9% at worst, and its changes between defects in one host were 8% off, with the right sign in 269 of the 270 that were over 3%. HSE06 was about 2% off, and PBEsol and RPBE 3 to 4% too low. Over both H and heavier atoms, 45 isotope shifts were 4.6% off. Most of the measured lines were read in abstracts, reviews and tables, and no mode in a gap of the host's bands was among them.", "known_error": "In 95 defects in oxides, nitrides and other crystals with wide gaps, a cell of about twice this size changed local modes by 0.5% on average and 2.6% at most, but for one that relaxed otherwise. A 2×2×2 k-mesh changed those of about 120 defects by 0.2% on average and 3% at most. Harder PAW files at 950 eV changed 115 defects' modes by 0.5% on average and 7% at most. Moving every atom changed three defects' by at most 0.2%. A mode near a band's edge can count as local in one cell and not in another, and one can be missed if it's weakly localised, above all in a gap, or if it lies mostly on a displaced neighbour. Under 1,000 cm⁻¹ HSE06's values, which come from its forces, are now and then rough. ", "definitions": "A local mode here lies outside the perfect crystal's phonon bands (over 1% above their top, or in a gap and 2.5% clear of them), and has at least 30% of its kinetic energy on the light atoms and their neighbours. The defect's other atoms may have modes of their own, which are given apart, and only where they were calculated and lie over 2% above the bands. The point group is that of the atoms within about 3 Å of the defect, to 0.05 Å. Modes that it makes degenerate are given as one, at their mean, since the cell's shape and its k-points can split them, and can lower the point group too. Wavenumbers are harmonic unless they're called anharmonic, and are for each element's commonest isotope. Whether a mode shows in infrared absorption or Raman scattering isn't calculated. A light atom's force constants and own wavenumbers are with every other atom held, along its three principal axes, and aren't lines of a spectrum. Its quartiles are those of the wavenumbers among which its kinetic energy along that axis is shared once all atoms move. Inside the host's bands these are rough, since they rest mostly on the perfect crystal's force constants, and are no sharp lines. A small v is a vacancy.", "structure_in_r²SCAN": {"shape": "One Na lies on a 6-fold site of Mg, with 1 H at 1.79 Å and 6 O at 2.09 to 2.34 Å. One H lies between the sites, with 1 O at 0.96 Å. Those two atoms are 1.79 Å apart.", "point_group": "Cs", "atoms_Å": {"Na#1": "0.000 0.000 0.000", "H#2": "0.516 -1.637 0.518", "O#3": "0.050 -2.341 0.051", "Mg#4": "2.327 -2.309 0.024", "Mg#5": "0.024 -2.309 2.333", "O#6": "0.059 2.087 0.058", "O#7": "-2.159 -0.174 0.059", "O#8": "0.058 -0.174 -2.160", "O#9": "2.231 -0.227 0.060", "O#10": "0.061 -0.224 2.234"}, "largest_force_left_eV/Å": 0.009}, "electrons_in_r²SCAN": {"net_spin_μB": 0, "least_gap_within_one_spin_at_the_k_point_eV": 6.37, "energies_of_other_net_spins_above_it_unrelaxed_eV": {"2 μB": 6.35}}, "top_of_the_host's_phonon_bands_in_r²SCAN": "703 cm⁻¹, from the force constants of a perfect cell of 160 sites. Those lack the long-range field of the longest longitudinal optical waves, which may lie higher, or in a gap. Without that field a gap among the optical bands can also close, and a mode in it then isn't listed.", "local_modes": [{"r²SCAN_wavenumber_cm⁻¹": 3616, "degeneracy": 1, "lies": "415% above the host's phonon bands", "motion": "It mainly stretches O#3–H#2.", "shares_of_its_kinetic_energy": {"H#2": 0.94, "O#3": 0.06}, "moves_for_a_longest_of_1": {"H#2": "0.46 0.76 0.46", "O#3": "-0.03 -0.05 -0.03"}, "changes_of_bonds_with_those_moves": {"H#2–O#3": 1.06, "Na#1–H#2": -0.43}, "direction_of_H#2's_move": "14° from a ⟨111⟩ direction", "isotopes_in_r²SCAN": [{"change": "D in place of H at H#2", "wavenumber_cm⁻¹": 2635, "shift_cm⁻¹": -980.7, "ratio_of_H's_to_D's": 1.372}, {"change": "¹⁸O in place of ¹⁶O at O#3", "wavenumber_cm⁻¹": 3604, "shift_cm⁻¹": -12.3}], "anharmonic_in_r²SCAN": {"fundamental_cm⁻¹": 3403, "change_from_the_harmonic_%": -5.9, "first_overtone_cm⁻¹": 6576, "fundamental_with_D_cm⁻¹": 2524, "ratio_of_H's_to_D's": 1.348, "change_in_O#3–H#2_in_Å_and_energy_in_eV": ["-0.252 2.998", "-0.126 0.508", "0.000 0.000", "0.126 0.267", "0.252 0.798", "0.378 1.350", "0.504 1.821"], "notes": ["Of the terms that are left out, the neighbours' giving way to its mean pull would by itself lower it by roughly 1%."]}, "by_method_cm⁻¹": {"r²SCAN": 3616, "HSE06": 3710, "PBEsol": 3394, "RPBE": 3490}, "methods'_range_as_%_of_their_mean": 8.9}, {"r²SCAN_wavenumber_cm⁻¹": 1173, "degeneracy": 1, "lies": "67% above the host's phonon bands", "motion": "H#2 moves across its bond to O#3: a bend, or wag.", "shares_of_its_kinetic_energy": {"H#2": 0.94, "Na#1": 0.03}, "moves_for_a_longest_of_1": {"H#2": "0.53 -0.66 0.53"}, "changes_of_bonds_with_those_moves": {"Na#1–H#2": 0.94, "H#2–Mg#4": -0.59, "H#2–Mg#5": -0.59}, "direction_of_H#2's_move": "6° from a ⟨111⟩ direction", "isotopes_in_r²SCAN": [{"change": "D in place of H at H#2", "wavenumber_cm⁻¹": 857, "shift_cm⁻¹": -315.9, "ratio_of_H's_to_D's": 1.368}], "by_method_cm⁻¹": {"r²SCAN": 1173, "HSE06": 1173, "PBEsol": 1187, "RPBE": 1186}, "methods'_range_as_%_of_their_mean": 1.2}, {"r²SCAN_wavenumber_cm⁻¹": 906, "degeneracy": 1, "lies": "29% above the host's phonon bands", "motion": "H#2 moves across its bond to O#3: a bend, or wag.", "shares_of_its_kinetic_energy": {"H#2": 0.84, "Mg#4": 0.05, "Mg#5": 0.05}, "moves_for_a_longest_of_1": {"H#2": "0.71 0.00 -0.71"}, "changes_of_bonds_with_those_moves": {"H#2–Mg#4": -0.86, "H#2–Mg#5": 0.87}, "direction_of_H#2's_move": "0° from a ⟨110⟩ direction", "isotopes_in_r²SCAN": [{"change": "D in place of H at H#2", "no_value": "It then mixes with other modes, or no longer counts as local."}], "by_method_cm⁻¹": {"r²SCAN": 906, "HSE06": 920, "PBEsol": 929, "RPBE": 933}, "methods'_range_as_%_of_their_mean": 3.0}], "light_atoms_in_r²SCAN": [{"atom": "H#2", "neighbours_Å": {"O#3": 0.965, "Na#1": 1.792, "Mg#4": 1.995, "Mg#5": 1.996}, "nearest_N_O_or_F_that_it_faces": "O#9, at 2.27 Å from it and 3.04 Å from O#3, with an angle of 136° at the H", "principal_axes": [{"axis": "-0.46 -0.76 -0.46", "force_constant_eV/Å²": 45.5, "own_wavenumber_cm⁻¹": 3505, "quartiles_cm⁻¹": [3620, 3620, 3620]}, {"axis": "0.54 -0.65 0.54", "force_constant_eV/Å²": 4.83, "own_wavenumber_cm⁻¹": 1142, "quartiles_cm⁻¹": [1170, 1170, 1170]}, {"axis": "-0.71 0.00 0.71", "force_constant_eV/Å²": 2.63, "own_wavenumber_cm⁻¹": 842, "quartiles_cm⁻¹": [910, 910, 910]}], "harmonic_zero_point_energy_saved_by_D_meV": 96}, {"atom": "Na#1", "neighbours_Å": {"H#2": 1.792, "O#6": 2.089, "O#7": 2.166, "O#8": 2.168, "O#9": 2.243, "O#10": 2.246, "O#3": 2.342}, "principal_axes": [{"axis": "-0.21 0.95 -0.21", "force_constant_eV/Å²": 14.2, "own_wavenumber_cm⁻¹": 409, "quartiles_cm⁻¹": [240, 320, 460]}, {"axis": "0.79 0.30 0.54", "force_constant_eV/Å²": 9.49, "own_wavenumber_cm⁻¹": 335, "quartiles_cm⁻¹": [240, 280, 390]}, {"axis": "-0.58 0.05 0.81", "force_constant_eV/Å²": 9.24, "own_wavenumber_cm⁻¹": 331, "quartiles_cm⁻¹": [240, 280, 370]}]}], "bonds_by_method_Å": {"H#2–O#3": {"r²SCAN": 0.965, "HSE06": 0.961, "PBEsol": 0.983, "RPBE": 0.973}, "H#2···O#9": {"r²SCAN": 2.267, "HSE06": 2.273, "PBEsol": 2.242, "RPBE": 2.257}, "Na#1–H#2": {"r²SCAN": 1.792, "HSE06": 1.799, "PBEsol": 1.798, "RPBE": 1.801}}, "host_crystal": {"primitive_cell_Å": ["2.1019 -2.1019 0.0000", "-2.1019 0.0000 -2.1019", "2.1019 2.1019 0.0000"], "supercell_matrices": {"78 sites": [[-1, 3, 1], [1, 3, 4], [4, 3, 2]]}}, "run_times": ["r²SCAN relaxation, force constants and local modes, in VASP, in the small cell (79 atoms): 1,796 s on 16 vCPUs (AMD EPYC).", "HSE06 relaxation and displacements, in VASP, in the small cell (79 atoms): 1,100 s on 32 vCPUs (AMD EPYC).", "PBEsol relaxation and displacements, in VASP, in the small cell (79 atoms): 174 s on 16 vCPUs (Intel Xeon).", "RPBE relaxation and displacements, in VASP, in the small cell (79 atoms): 200 s on 16 vCPUs (AMD EPYC).", "r²SCAN single point at another spin, in VASP, in the small cell (79 atoms): 119 s on 16 vCPUs (AMD EPYC)."]}